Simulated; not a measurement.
{"formula": "Ag2WO2F4", "space_group": "Pbcn", "property": "orbital make-up of the electronic states", "method": {"name": "r²SCAN, with Löwdin's projections of the states", "program": "our DFT code", "known_error": "In our tests on 61 crystals, our DFT code and VASP agreed within 0.05 eV on a centre and 1 point on a share nine times in ten, but another choice of orbitals often changes a share by 10 to 60% of itself, and typically moves a centre by 0.1 eV, or by 0.3 for an early metal's d and 0.7 for a metal's p."}, "notes": ["Our DFT code projects the states on free atoms' orbitals, made orthogonal by Löwdin's method, and our own script averages over energy, so counts and shares are approximate.", "A shell's centre is the mean energy of the middle 80% of its filled states, over all its element's atoms, and its marks are the means around their 10% and 90% points. Its count includes its share of the bonds, so a formally empty shell has one too.", "What a shell has below the lowest energy that is counted, as in the 2s bands of N, O and F, is left out, so its count can be short.", "Energies are from the valence-band top, and states are counted down to −12 eV. A shell may have gaps between its marks, so its centre is a mean and needn't be a level. Weight in a distant band can pull a mark far out, and the centre too.", "The shares of the highest filled and the lowest empty state are means over any states that are degenerate with them. Those within 0.3 eV can differ, since a flatter band nearby can outweigh that state.", "The rest of the states lies in shells that aren't named, such as most elements' outer s, or in no orbital, as between the atoms. At the lowest empty state it is so large that the named shells are a poor description. Most metals' empty p shells aren't projected on, so their neighbours' counts and shares take in part of that weight.", "These states are calculated without spin–orbit coupling, which would split W 5d.", "The remaining notes are on the crystal's structure and ground state.", "r²SCAN puts Cu's and Ag's filled d levels too high, so such a compound's gap is typically 1 to 2 eV too narrow, and can close."], "values": {"filled_shells": {"Ag 4d": {"electrons_per_atom": 9.9, "centre_eV": -0.95, "lower_mark_eV": -2.8, "upper_mark_eV": -0.3}, "W 5d": {"electrons_per_atom": 3.0, "centre_eV": -5.37, "lower_mark_eV": -6.6, "upper_mark_eV": -2.0}, "O 2p": {"electrons_per_atom": 4.7, "centre_eV": -3.38, "lower_mark_eV": -5.7, "upper_mark_eV": -1.2}, "F 2p": {"electrons_per_atom": 5.6, "centre_eV": -4.54, "lower_mark_eV": -6.3, "upper_mark_eV": -2.6}}, "shares_within_0.3_eV_of_the_valence_band_top_percent": {"Ag 4d": 71, "O 2p": 16, "F 2p": 7, "W 5d": 2, "the rest": 3}, "shares_within_0.3_eV_of_the_conduction_band_bottom_percent": {"W 5d": 52, "O 2p": 12, "F 2p": 9, "Ag 4d": 1, "the rest": 27}, "shares_of_the_highest_filled_state_percent": {"Ag 4d": 71, "O 2p": 18, "F 2p": 5, "W 5d": 2, "the rest": 4}, "shares_of_the_lowest_empty_state_percent": {"F 2p": 3, "O 2p": 1, "W 5d": 1, "the rest": 95}}, "structure": {"cell": {"a": 5.121, "b": 20.084, "c": 5.334}, "sites": [["Ag", "4c", 0, 0.0391, 0.25], ["Ag", "4c", 0, 0.7355, 0.25], ["W", "4c", 0, 0.3945, 0.25], ["O", "8d", 0.2178, 0.4489, 0.1035], ["F", "8d", 0.1973, 0.3146, 0.1029], ["F", "8d", 0.2149, 0.376, 0.5351]], "relaxed_in": "r²SCAN", "starting_structure": "a guess, made by putting other elements into another crystal's structure, and relaxing or resizing it with learned potentials"}, "ground_state": {"method": "r²SCAN", "program": "our DFT code", "energy_above_hull_meV_per_atom": 0, "magnetic_order": "none"}, "run_times": {"this_property": ["Our DFT code, r²SCAN single point with density of states (36 atoms, 75 k-points, 363-point k-mesh for the density of states): 67 s on 16 vCPUs (AMD EPYC)."]}}